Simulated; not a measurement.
{"material": "amorphous Si₉₃Sr₇ oxide", "family": "silicate, aluminate and oxynitride glasses", "design": {"Al": 0, "Mg": 0, "Sr": 7, "La": 0, "Y": 0, "Sc": 0, "Ta": 0, "Ti": 0, "nitrogen": 0}, "nominal_atomic_percent": {"Si": 31.74, "Sr": 2.39, "O": 65.87}, "method": "One small cell of this glass, which a learned potential quenched from the melt. r²SCAN in the DFT code relaxed the atoms without spin, in a cell whose volume the potential had set, and HSE06 was run on the result. A gap lies between a cell's highest filled and lowest empty levels at Γ, so tail and defect states count. The formation energy is from the elements' crystals and O₂ and N₂ molecules, with no correction. The quench is many orders of magnitude faster than any real melt's, and the glass has no hydrogen or pores, so a deposited film may be denser or lighter. This composition may crystallise or unmix when it is really melted.", "check_against_measurements": "None of these values has been checked against measurements.", "atoms_in_the_cell": {"O": 52, "Si": 25, "Sr": 2}, "shows_crystalline_order": false, "formation_energy_ev_per_atom": -2.946, "r2scan_gap_ev": 4.687, "hse06_gap_ev": 5.73, "relaxation": {"converged": true, "steps": 10, "energy_change_ev": -0.119, "largest_force_left_ev_per_angstrom": 0.036}, "structure_from_the_learned_potential": {"cubic_cell_side_angstrom": 10.635, "positions_angstrom": {"O": [[4.103, 9.084, 7.14], [3.291, 4.436, 9.939], [0.109, 7.781, 8.414], [3.12, 10.339, 5.103], [7.251, 4.141, 2.494], [6.526, 9.149, 8.124], [7.564, 8.426, 10.467], [7.283, 4.236, 5.031], [5.741, 0.661, 10.182], [1.347, 6.427, 3.625], [9.618, 5.535, 8.075], [3.634, 2.434, 4.742], [7.959, 1.359, 8.787], [7.005, 6.489, 3.788], [1.503, 5.545, 8.526], [6.781, 2.124, 6.298], [1.063, 7.257, 1.172], [8.287, 0.369, 0.433], [7.659, 0.587, 4.155], [1.548, 9.056, 9.908], [1.542, 1.528, 6.058], [7.401, 5.366, 0.204], [4.989, 4.619, 3.853], [1.704, 1.169, 3.515], [8.398, 8.682, 4.641], [7.31, 4.422, 7.58], [7.861, 9.283, 2.28], [1.485, 9.133, 6.928], [2.136, 2.973, 8.077], [10.316, 1.934, 7.793], [9.995, 10.508, 3.26], [2.775, 4.942, 5.251], [9.863, 8.844, 0.621], [0.772, 3.591, 10.194], [0.731, 6.338, 6.162], [5.153, 4.027, 1.06], [2.615, 3.077, 1.402], [3.057, 5.606, 1.697], [0.233, 1.901, 1.603], [6.084, 7.857, 5.801], [1.726, 0.351, 8.47], [1.343, 10.012, 1.672], [2.887, 7.653, 5.309], [5.017, 7.856, 9.774], [8.603, 0.298, 6.522], [8.29, 6.541, 6.126], [4.982, 4.018, 6.382], [7.402, 6.804, 8.603], [9.952, 10.112, 8.579], [5.979, 10.434, 5.932], [7.285, 2.728, 0.278], [0.558, 4.693, 1.829]], "Si": [[6.504, 7.976, 9.305], [0.845, 8.816, 0.709], [2.553, 1.219, 4.863], [6.787, 4.108, 0.916], [1.96, 6.332, 5.114], [8.346, 9.456, 0.765], [1.275, 1.669, 7.632], [1.005, 3.249, 1.14], [7.272, 0.727, 5.728], [0.613, 0.584, 2.518], [6.574, 3.689, 6.364], [6.607, 4.899, 3.736], [7.464, 7.413, 5.044], [8.506, 9.946, 3.609], [2.84, 9.073, 6.081], [7.19, 1.286, 10.229], [3.611, 4.292, 0.882], [5.696, 9.1, 6.752], [1.541, 5.997, 2.105], [0.365, 6.364, 7.719], [4.057, 3.983, 5.038], [0.787, 9.397, 8.416], [9.188, 0.77, 7.964], [1.928, 4.136, 9.151], [8.096, 5.823, 7.556]], "Sr": [[3.946, 9.972, 9.588], [9.368, 6.375, 10.512]]}}, "structure_relaxed_by_dft": {"cubic_cell_side_angstrom": 10.635, "positions_angstrom": {"O": [[4.124, 9.072, 7.14], [3.29, 4.447, 9.919], [0.103, 7.787, 8.43], [3.11, 10.372, 5.139], [7.224, 4.136, 2.486], [6.506, 9.116, 8.161], [7.591, 8.392, 10.453], [7.269, 4.261, 5.025], [5.782, 0.659, 10.239], [1.378, 6.419, 3.618], [9.602, 5.553, 8.047], [3.583, 2.459, 4.749], [7.926, 1.349, 8.754], [6.984, 6.491, 3.763], [1.464, 5.532, 8.515], [6.803, 2.125, 6.286], [1.117, 7.271, 1.191], [8.36, 0.35, 0.369], [7.645, 0.588, 4.15], [1.533, 9.063, 9.93], [1.481, 1.528, 6.061], [7.362, 5.367, 0.216], [4.973, 4.617, 3.855], [1.683, 1.166, 3.524], [8.372, 8.686, 4.608], [7.313, 4.414, 7.569], [7.81, 9.324, 2.249], [1.508, 9.115, 6.959], [2.144, 2.97, 8.055], [10.313, 1.948, 7.836], [9.965, 10.514, 3.237], [2.791, 4.976, 5.285], [9.858, 8.802, 0.683], [0.783, 3.567, 10.184], [0.741, 6.381, 6.15], [5.16, 3.97, 1.009], [2.624, 3.08, 1.384], [3.094, 5.593, 1.687], [0.231, 1.919, 1.607], [6.078, 7.856, 5.792], [1.716, 0.359, 8.48], [1.329, 10.03, 1.671], [2.887, 7.692, 5.282], [5.027, 7.817, 9.865], [8.658, 0.324, 6.498], [8.276, 6.55, 6.101], [4.983, 3.992, 6.379], [7.352, 6.773, 8.584], [9.947, 10.113, 8.571], [6.021, 10.427, 5.972], [7.367, 2.727, 0.282], [0.583, 4.715, 1.796]], "Si": [[6.485, 7.938, 9.335], [0.833, 8.813, 0.727], [2.519, 1.235, 4.885], [6.791, 4.089, 0.907], [1.979, 6.361, 5.113], [8.348, 9.449, 0.738], [1.262, 1.672, 7.648], [1.022, 3.252, 1.131], [7.301, 0.73, 5.728], [0.593, 0.595, 2.517], [6.576, 3.685, 6.352], [6.587, 4.9, 3.721], [7.441, 7.414, 5.017], [8.468, 9.953, 3.576], [2.858, 9.09, 6.103], [7.223, 1.279, 10.231], [3.633, 4.282, 0.857], [5.716, 9.087, 6.771], [1.588, 5.995, 2.095], [0.349, 6.38, 7.71], [4.052, 3.994, 5.049], [0.792, 9.411, 8.434], [9.189, 0.779, 7.968], [1.925, 4.13, 9.139], [8.077, 5.829, 7.531]], "Sr": [[4.004, 9.959, 9.679], [9.329, 6.332, 10.53]]}}, "run_times": ["a learned potential's quench at 7 K/ps in LAMMPS, 4 melts to a run, 4 runs (399 to 401 atoms): 3,899 to 3,991 s each on 4 vCPUs (AMD EPYC).", "a learned potential's quench of 6 small cells in LAMMPS (79 atoms): 192 s on 4 vCPUs (AMD EPYC).", "r²SCAN relaxation, 6 runs (79 atoms): 38 to 92 s each on 16 vCPUs (AMD EPYC, Intel Xeon).", "r²SCAN single point, 6 runs (79 atoms): 9 to 15 s each on 16 vCPUs (Intel Xeon).", "HSE06 single point, 6 runs (79 atoms): 19 to 37 s each on 16 vCPUs (Intel Xeon)."]}